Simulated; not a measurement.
{"formula": "Sc6IrAg5", "space_group": "Immm", "property": "plasma frequency and Fermi velocity", "method": {"name": "r²SCAN", "program": "The DFT code and BoltzTraP2 26.3.1", "known_error": "In our tests on 28 metals, its plasma frequencies missed the measured ones by 13% in the median and were mostly too high, most of all in the magnets Fe and FeSn, at 1.7 and 2.6 times the measured."}, "notes": ["BoltzTraP2 interpolated the bands from 8410 irreducible k-points. The sums over the Fermi surface are at 300 K, without spin–orbit coupling. The plasma frequency is Drude's, unscreened. All electrons are taken to have one mean free path λ, which isn't calculated. Correlations that make electrons heavier are left out."], "structure": {"cell": {"a": 4.771, "b": 6.783, "c": 14.32}, "sites": [["Sc", "4g", 0, 0.2328, 0], ["Sc", "8l", 0, 0.2597, 0.3415], ["Ir", "2b", 0, 0.5, 0.5], ["Ag", "2c", 0.5, 0.5, 0], ["Ag", "4i", 0, 0, 0.1767], ["Ag", "4j", 0.5, 0, 0.334]], "relaxed_in": "r²SCAN", "starting_structure": "a guess, made by putting other elements into another crystal's structure, and relaxing or resizing it with learned potentials"}, "values": {"plasma_frequency_eV": 4.16, "rms_fermi_velocity_1e5_m_per_s": 4.3, "resistivity_times_mean_free_path_1e-16_ohm_m2": 12.9, "lowest_plasma_frequency_eV": 3.49, "highest_plasma_frequency_eV": 4.73, "resistivity_times_mean_free_path_along_best_axis_1e-16_ohm_m2": 10.4, "resistivity_times_mean_free_path_along_worst_axis_1e-16_ohm_m2": 17.3}, "ground_state": {"method": "r²SCAN", "program": "dft", "energy_above_hull_meV_per_atom": 6, "magnetic_order": "none"}, "notes_on_the_results": {"notes": ["The plasma frequency is 4.73 eV along b, 4.17 along a and 3.49 along c, with a root mean square of 4.16. On their own k-mesh, these sums have 0.69 states per eV and atom at the Fermi level.", "The resistivity times λ is 10.4 × 10⁻¹⁶ Ω m² along b, 12.6 along a and 17.3 along c, with a harmonic mean of 12.9."]}, "run_times": {"this_property": ["r²SCAN single point with band energies, 22 runs (12 atoms, 192 k-points): from 17 s (bands at 408 k-points) to 2.1 min (bands at 935 k-points) on 16 vCPUs, summing to 20 min.", "BoltzTraP2, band interpolation and Boltzmann transport, 5 runs (12 atoms, 10 bands): from 4 s (65 irreducible k-points) to 54 s (2,800 irreducible k-points) on 4 vCPUs (AMD EPYC), summing to 80 s.", "BoltzTraP2, band interpolation and Boltzmann transport (12 atoms, 10 bands, 8,410 irreducible k-points): 5.0 min on 32 vCPUs (AMD EPYC).", "Together these used 8.0 vCPU-hours."]}}